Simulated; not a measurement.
{"formula": "Cs8At3Cl4", "space_group": "C2/m", "property": "Bader charges", "method": {"name": "r²SCAN+rVV10, with Bader's analysis of the density", "program": "our DFT code", "known_error": "In our tests on over 100 crystals, our DFT code's and VASP's mean charges of an element differed by 0.01 e in the median, and by about 0.3 e at most, in perchlorates, where our DFT code's match a calculation with all the electrons."}, "notes": ["Sites are numbered by element in the order of the structure's list, and are given only where an element's atoms differ by 0.05 e or more.", "A Bader charge is not an oxidation state: in a salt it's usually smaller, and in an alloy it also counts how the atoms share the space.", "Our own script averages the atoms' charges, and gives any maximum of the density on a bond between two like atoms of a non-metal or metalloid to those atoms.", "Electrons between the atoms, as in an electride, count as an atom's unless the density has a maximum there.", "The values leave out spin–orbit coupling.", "The remaining notes are on the crystal's structure and ground state.", "Nearly all the compounds of At from which the hull is built are copies of like elements' compounds, so a missing competing phase is likelier than usual.", "Spin–orbit coupling, left out unless a result names it, is strong in At. In our r²SCAN tests it raised four astatides' formation energies by 0.2 eV per At atom, lowered KAtF₄'s by as much, and narrowed the astatides' gaps by up to 0.9 eV."], "caution": "The crystal's structure or ground state is in some doubt; see the notes after the results.", "structure": {"cell": {"a": 14.865, "b": 14.805, "c": 10.459, "beta": 134.97}, "sites": [["Cs", "4g", 0, 0.2626, 0], ["Cs", "4h", 0, 0.2586, 0.5], ["Cs", "4i", 0.277, 0, 0.527], ["Cs", "4i", 0.267, 0, 0.0123], ["At", "2a", 0, 0, 0], ["At", "4f", 0.25, 0.25, 0.5], ["Cl", "2b", 0, 0.5, 0], ["Cl", "2d", 0, 0.5, 0.5], ["Cl", "4e", 0.25, 0.25, 0]], "relaxed_in": "r²SCAN+rVV10", "starting_structure": "a guess, made by putting other elements into another crystal's structure, with its cell estimated from like compounds, by learned potentials and a fit to DFT's volumes"}, "values": {"mean_charges_e": {"Cs": 0.79, "At": -0.79, "Cl": -0.88}, "charges_of_unlike_sites_e": {"Cs1": 0.82, "Cs2": 0.78, "Cs3": 0.76, "Cs4": 0.8}, "mean_basin_volumes_Å3": {"Cs": 45.7, "At": 66.4, "Cl": 44.9}, "electrons_outside_the_atoms_per_formula_unit": 0.4}, "ground_state": {"method": "r²SCAN+rVV10", "program": "our DFT code", "energy_above_hull_meV_per_atom": 98, "magnetic_order": "ferromagnetic", "kind_of_order_is_decided_in_this_method": false}, "notes_on_the_results": {"notes": ["The density has maxima away from the nuclei, whose 0.40 electrons per formula unit belong to no atom.", "The basins leave out 9% of the cell, where the density is under 0.001 electrons per bohr³ or belongs to no atom.", "The remaining notes are on the crystal's structure and ground state.", "The magnetic order is undecided, since a rougher run with opposed spins, which are slight within the atomic spheres, ended near or below parallel spins and wasn't followed up. DFT often gives a metal weak moments that the real one lacks, so this one's may not be real.", "The ground state's bands, in r²SCAN+rVV10, touch or overlap only slightly, and that functional can close a real gap."]}, "run_times": {"this_property": ["Our DFT code, r²SCAN+rVV10 single point with Bader charges (15 atoms, 5×5×5 k-mesh, spin-polarised): 2.9 min on 16 vCPUs (Intel Xeon)."]}}